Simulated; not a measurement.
{"formula": "CaSn(PO4)2", "space_group": "C2/c", "property": "effective masses", "method": {"name": "r²SCAN without spin–orbit coupling or phonons, as the bare bands' conductivity masses, averaged over each edge's carriers at 300 K", "program": "The DFT code and BoltzTraP2 26.3.1", "known_error": "In our tests against HSE06 with spin–orbit coupling, r²SCAN's mean masses were 8% off for the electrons of 12 semiconductors and 13% off for the holes of nine, which were mostly too light."}, "notes": ["A carrier's mass is the harmonic mean over directions.", "The distance to the next band is the least at one k-point, among the states within 0.1 eV of the edge.", "Coordinates of k are in the reciprocal axes of the conventional cell.", "The remaining notes are on the crystal's structure and ground state.", "The gap in r²SCAN is typically 20 to 30% too narrow, by our tests."], "structure": {"cell": {"a": 16.221, "b": 5.248, "c": 7.98, "beta": 117.56}, "sites": [["Ca", "4e", 0, 0.6743, 0.25], ["Sn", "4c", 0.25, 0.25, 0], ["P", "8f", 0.1362, 0.2365, 0.2499], ["O", "8f", 0.0437, 0.275, 0.0801], ["O", "8f", 0.1358, 0.0199, 0.8494], ["O", "8f", 0.1515, 0.4622, 0.3896], ["O", "8f", 0.2223, 0.2283, 0.2181]], "relaxed_in": "r²SCAN", "starting_structure": "a guess, made by putting other elements into another crystal's structure, and relaxing or resizing it with learned potentials"}, "values": {"electron_mass_mₑ": 0.71, "electron_masses_by_direction_mₑ": {"along b": 0.53, "at 8° from c": 0.81, "at 8° from the normal to the bc plane": 0.89}, "electron_density_of_states_mass_mₑ": 0.7, "effective_density_of_conduction_states_at_300_K_per_cm3": 1.5e+19, "conduction_bottom_at": "Γ", "distance_to_the_next_conduction_band_eV": 0.5, "hole_mass_mₑ": 2.4, "hole_masses_by_direction_mₑ": {"at 26° from the normal to the ab plane": 1.6, "along b": 1.9, "at 7° from [10−1]": 8.1}, "hole_density_of_states_mass_mₑ": 2.6, "effective_density_of_valence_states_at_300_K_per_cm3": 1.1e+20, "valence_top_at": "zone-boundary point k = (1, 0, 0)", "distance_to_the_next_valence_band_eV": 0.0}, "ground_state": {"method": "r²SCAN", "program": "dft", "energy_above_hull_meV_per_atom": 1, "magnetic_order": "none"}, "run_times": {"this_property": ["r²SCAN single point with band energies, 5 runs (24 atoms, 36 k-points): from 12 s (bands at 59 k-points) to 31 s (bands at 320 k-points) on 16 vCPUs (AMD EPYC), summing to 97 s.", "BoltzTraP2, band interpolation and Boltzmann transport (24 atoms, 7 bands, 347 irreducible k-points): 5 s on 4 vCPUs (Intel Xeon).", "Together these used 26 vCPU-minutes."]}}